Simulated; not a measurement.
{"series": "Re clusters on bare GaAs(110)", "what_changes": "the number of atoms", "about": "These values are gathered from the members' own records, and the series may have further members that aren't given here. A pair of members is compared in the methods that have both. The methods disagree on it if two put it in opposite orders, each by more than any stated margin, and it's otherwise too close to tell if one is within that margin. Signs are counted likewise. A percentage is null where the mean size is within the margin. Agreement between methods doesn't show that they're right.", "quantities": [{"quantity": "heaped less flat, for the whole cluster (positive if flat is lower), in eV", "methods_and_checks": ["Slab DFT in our DFT code, on the lowest flat and heaped clusters that a search with learned potentials and DFT found. Each semilocal method relaxed those, and any hybrid's or VASP's values are single points. A positive binding is a gain. One that breaks or much stretches a bond of the slab counts as reacted, and is used only where no other was found, or where most clusters react. A cluster is heaped if an atom sits on top of others, or stands over 1.2 Å above one and clearly further from the slab, so an upright one counts. Any other is called flat, and can be tilted, puckered or even three-dimensional. Either may be a saddle. This method missed our own marks against measurements. In r²SCAN+rVV10, dimers' binding on metals had a median error of 47% (0.09 eV; always guessing the measured median gives 34%), too strong in 6 of 14, with the right sign in 10 of 11 changes over 0.1 eV. Lone atoms' binding, nearly all on metals, had a median error of 26% (0.53 eV; always guessing the measured median gives 15%), too strong in 21 of 26, with the right sign in 48 of 62 changes over 0.1 eV. Whether the flat cluster of six is the lower gave the observed wetting in 50 of 59 pairs, and wrongly said 'wets' in 9 and 'does not wet' in 0, while guessing that metals alone are wetted gets 50. No nitride, silica or passivated face was among these. The search can miss a form's lowest cluster, and the slab, its mesh or a sheet's cell can be too small. A search of twice the effort from another seed, on 25 random pairs whose surface mostly stays intact, ended over 0.1 eV lower for 8 of 129 structures and as much higher for 1 (by at most 1.2 eV, or 11% of that one's binding against free atoms). It found 6 forms that the first hadn't, and missed 3. With a denser mesh (and a metal one layer thicker) or a wider sheet, the binding per atom of 12 clusters of four against free atoms moved by at most 0.09 eV (2%). Heaped less flat moved by at most 0.11 eV (10% of its mean size), but for one case whose new search missed the lowest heap, by 2.0 eV."], "members": [{"member": "2 atoms", "note": "Its flat form's atoms differ in height by 1.5 Å, so that form isn't a level layer. A reacted structure lies 1.0 eV lower in r²SCAN+rVV10. Its own record lists doubts.", "r²SCAN+rVV10": 0.56, "PBEsol": 0.35, "rev-vdW-DF2": 0.52, "HSE06+D3(BJ)": 0.56}, {"member": "4 atoms", "note": "Its flat form's atoms differ in height by 1.5 Å, so that form isn't a level layer. A reacted structure lies 2.3 eV lower in r²SCAN+rVV10. Its own record lists doubts.", "r²SCAN+rVV10": 1.02, "PBEsol": 0.61, "rev-vdW-DF2": -0.07, "HSE06+D3(BJ)": 1.1}, {"member": "5 atoms", "note": "Its flat form's atoms differ in height by 1.6 Å, so that form isn't a level layer. A reacted structure lies 4.2 eV lower in r²SCAN+rVV10. Its own record lists doubts.", "r²SCAN+rVV10": -0.79}, {"member": "6 atoms", "note": "Its flat form's atoms differ in height by 1.7 Å, so that form isn't a level layer. A reacted structure lies 1.4 eV lower in r²SCAN+rVV10. Its own record lists doubts.", "r²SCAN+rVV10": -2.35, "HSE06+D3(BJ)": -2.22}], "agreement": {"margin": 0.05, "all methods": {"on_each_member's_sign": {"agree": 2, "disagree": 1}, "on_each_pair's_order": {"agree": 2, "disagree": 1}}, "HSE06+D3(BJ) against r²SCAN+rVV10": {"on_each_member's_sign": {"agree": 3, "disagree": 0}, "on_each_pair's_order": {"agree": 3, "disagree": 0}, "mean_difference": 0.07, "mean_absolute_difference_as_percent_of_the_mean_size": 5.3, "mean_absolute_difference_in_changes_between_members_as_percent_of_their_mean_size": 3.9}, "PBEsol against r²SCAN+rVV10": {"on_each_member's_sign": {"agree": 2, "disagree": 0}, "on_each_pair's_order": {"agree": 1, "disagree": 0}, "mean_difference": -0.31, "mean_absolute_difference_as_percent_of_the_mean_size": 39.2, "mean_absolute_difference_in_changes_between_members_as_percent_of_their_mean_size": 43.5}, "rev-vdW-DF2 against r²SCAN+rVV10": {"on_each_member's_sign": {"agree": 1, "disagree": 1}, "on_each_pair's_order": {"agree": 0, "disagree": 1}, "mean_difference": -0.565, "mean_absolute_difference_as_percent_of_the_mean_size": 71.5, "mean_absolute_difference_in_changes_between_members_as_percent_of_their_mean_size": 228.3}}}, {"quantity": "binding of the last atom, against a lone adatom, in eV", "methods_and_checks": ["Slab DFT in our DFT code, on the lowest flat and heaped clusters that a search with learned potentials and DFT found. Each semilocal method relaxed those, and any hybrid's or VASP's values are single points. A positive binding is a gain. One that breaks or much stretches a bond of the slab counts as reacted, and is used only where no other was found, or where most clusters react. A cluster is heaped if an atom sits on top of others, or stands over 1.2 Å above one and clearly further from the slab, so an upright one counts. Any other is called flat, and can be tilted, puckered or even three-dimensional. Either may be a saddle. This method missed our own marks against measurements. In r²SCAN+rVV10, dimers' binding on metals had a median error of 47% (0.09 eV; always guessing the measured median gives 34%), too strong in 6 of 14, with the right sign in 10 of 11 changes over 0.1 eV. Lone atoms' binding, nearly all on metals, had a median error of 26% (0.53 eV; always guessing the measured median gives 15%), too strong in 21 of 26, with the right sign in 48 of 62 changes over 0.1 eV. Whether the flat cluster of six is the lower gave the observed wetting in 50 of 59 pairs, and wrongly said 'wets' in 9 and 'does not wet' in 0, while guessing that metals alone are wetted gets 50. No nitride, silica or passivated face was among these. The search can miss a form's lowest cluster, and the slab, its mesh or a sheet's cell can be too small. A search of twice the effort from another seed, on 25 random pairs whose surface mostly stays intact, ended over 0.1 eV lower for 8 of 129 structures and as much higher for 1 (by at most 1.2 eV, or 11% of that one's binding against free atoms). It found 6 forms that the first hadn't, and missed 3. With a denser mesh (and a metal one layer thicker) or a wider sheet, the binding per atom of 12 clusters of four against free atoms moved by at most 0.09 eV (2%). Heaped less flat moved by at most 0.11 eV (10% of its mean size), but for one case whose new search missed the lowest heap, by 2.0 eV."], "members": [{"member": "2 atoms", "note": "Its flat form's atoms differ in height by 1.5 Å, so that form isn't a level layer. A reacted structure lies 1.0 eV lower in r²SCAN+rVV10. Its own record lists doubts.", "r²SCAN+rVV10": 1.34, "PBEsol": 1.48, "rev-vdW-DF2": 1.68, "HSE06+D3(BJ)": 1.42}, {"member": "3 atoms", "note": "Its flat form's atoms differ in height by 1.2 Å, so that form isn't a level layer. A reacted structure lies 0.9 eV lower in r²SCAN+rVV10. Its own record lists doubts.", "r²SCAN+rVV10": 2.4}, {"member": "4 atoms", "note": "Its flat form's atoms differ in height by 1.5 Å, so that form isn't a level layer. A reacted structure lies 2.3 eV lower in r²SCAN+rVV10. Its own record lists doubts.", "r²SCAN+rVV10": 1.66}, {"member": "5 atoms", "note": "Its flat form's atoms differ in height by 1.6 Å, so that form isn't a level layer. A reacted structure lies 4.2 eV lower in r²SCAN+rVV10. Its own record lists doubts.", "r²SCAN+rVV10": 1.63}, {"member": "6 atoms", "note": "Its flat form's atoms differ in height by 1.7 Å, so that form isn't a level layer. A reacted structure lies 1.4 eV lower in r²SCAN+rVV10. Its own record lists doubts.", "r²SCAN+rVV10": 3.01}]}, {"quantity": "energy per atom over the bulk metal, in eV", "methods_and_checks": ["Slab DFT in our DFT code, on the lowest flat and heaped clusters that a search with learned potentials and DFT found. Each semilocal method relaxed those, and any hybrid's or VASP's values are single points. A positive binding is a gain. One that breaks or much stretches a bond of the slab counts as reacted, and is used only where no other was found, or where most clusters react. A cluster is heaped if an atom sits on top of others, or stands over 1.2 Å above one and clearly further from the slab, so an upright one counts. Any other is called flat, and can be tilted, puckered or even three-dimensional. Either may be a saddle. This method missed our own marks against measurements. In r²SCAN+rVV10, dimers' binding on metals had a median error of 47% (0.09 eV; always guessing the measured median gives 34%), too strong in 6 of 14, with the right sign in 10 of 11 changes over 0.1 eV. Lone atoms' binding, nearly all on metals, had a median error of 26% (0.53 eV; always guessing the measured median gives 15%), too strong in 21 of 26, with the right sign in 48 of 62 changes over 0.1 eV. Whether the flat cluster of six is the lower gave the observed wetting in 50 of 59 pairs, and wrongly said 'wets' in 9 and 'does not wet' in 0, while guessing that metals alone are wetted gets 50. No nitride, silica or passivated face was among these. The search can miss a form's lowest cluster, and the slab, its mesh or a sheet's cell can be too small. A search of twice the effort from another seed, on 25 random pairs whose surface mostly stays intact, ended over 0.1 eV lower for 8 of 129 structures and as much higher for 1 (by at most 1.2 eV, or 11% of that one's binding against free atoms). It found 6 forms that the first hadn't, and missed 3. With a denser mesh (and a metal one layer thicker) or a wider sheet, the binding per atom of 12 clusters of four against free atoms moved by at most 0.09 eV (2%). Heaped less flat moved by at most 0.11 eV (10% of its mean size), but for one case whose new search missed the lowest heap, by 2.0 eV."], "members": [{"member": "2 atoms", "note": "Its flat form's atoms differ in height by 1.5 Å, so that form isn't a level layer. A reacted structure lies 1.0 eV lower in r²SCAN+rVV10. Its own record lists doubts.", "r²SCAN+rVV10": 3.46, "PBEsol": 3.4, "rev-vdW-DF2": 3.24}, {"member": "3 atoms", "note": "Its flat form's atoms differ in height by 1.2 Å, so that form isn't a level layer. A reacted structure lies 0.9 eV lower in r²SCAN+rVV10. Its own record lists doubts.", "r²SCAN+rVV10": 2.89}, {"member": "4 atoms", "note": "Its flat form's atoms differ in height by 1.5 Å, so that form isn't a level layer. A reacted structure lies 2.3 eV lower in r²SCAN+rVV10. Its own record lists doubts.", "r²SCAN+rVV10": 2.78, "PBEsol": 2.49, "rev-vdW-DF2": 2.52}, {"member": "5 atoms", "note": "Its flat form's atoms differ in height by 1.6 Å, so that form isn't a level layer. A reacted structure lies 4.2 eV lower in r²SCAN+rVV10. Its own record lists doubts.", "r²SCAN+rVV10": 2.73}, {"member": "6 atoms", "note": "Its flat form's atoms differ in height by 1.7 Å, so that form isn't a level layer. A reacted structure lies 1.4 eV lower in r²SCAN+rVV10. Its own record lists doubts.", "r²SCAN+rVV10": 2.46}], "agreement": {"margin": 0.04, "all methods": {"on_each_member's_sign": {"agree": 2, "disagree": 0}, "on_each_pair's_order": {"agree": 1, "disagree": 0}}, "PBEsol against r²SCAN+rVV10": {"on_each_member's_sign": {"agree": 2, "disagree": 0}, "on_each_pair's_order": {"agree": 1, "disagree": 0}, "mean_difference": -0.175, "mean_absolute_difference_as_percent_of_the_mean_size": 5.6, "mean_absolute_difference_in_changes_between_members_as_percent_of_their_mean_size": 33.8}, "rev-vdW-DF2 against r²SCAN+rVV10": {"on_each_member's_sign": {"agree": 2, "disagree": 0}, "on_each_pair's_order": {"agree": 1, "disagree": 0}, "mean_difference": -0.24, "mean_absolute_difference_as_percent_of_the_mean_size": 7.7, "mean_absolute_difference_in_changes_between_members_as_percent_of_their_mean_size": 5.9}}}]}